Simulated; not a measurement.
{"series": "Paramagnetic N on a site of O, at the charge 0, with S = 1/2", "what_changes": "the host or the site, and with them perhaps the atom that holds the spin", "about": "These values are gathered from the members' own records, and the series may have further members that aren't given here. A pair of members is compared in the methods that have both. The methods disagree on it if two put it in opposite orders, each by more than any stated margin, and it's otherwise too close to tell if one is within that margin. Signs are counted likewise. A percentage is null where the mean size is within the margin. Agreement between methods doesn't show that they're right.", "quantities": [{"quantity": "the isotropic hyperfine coupling of ¹⁴N, in MHz", "methods_and_checks": ["These are calculated by DFT in VASP, in HSE06, a dielectric-dependent PBE0, r²SCAN and PBEsol, all at HSE06's static structure, with no spin–orbit coupling. Even in the hybrids, a small isotropic part can be off by tens of per cent or more for that reason, as each record's tests on radicals show. Each cell has one k-point. For the same spin density a coupling goes as 1/S. Against measured couplings, HSE06's median error in size was 7% for nuclei other than transition-metal guests' own, which passed our check, and 39% for those, which missed it: d³ and d⁵ ions were too small, and the d⁷ and d⁸ ions of Co, Ni and Cu too large."], "members": [{"member": "N_O(0) in Hf₀.₅Zr₀.₅O₂ in hafnia's polar orthorhombic form, with Hf and Zr in alternate (001) planes", "note": "on site 2 of O's 4 kinds (2 Hf and 1 Zr at a mean 2.11 Å in the crystal); a small coupling of Zr is rough; never the lowest charge", "HSE06": 18.5, "DD-PBE0": 17.5}, {"member": "N_O(0) in anatase TiO₂", "note": "never the lowest charge", "HSE06": 19.5, "DD-PBE0": 16.8}, {"member": "N_O(0) in bixbyite In₂O₃", "HSE06": 23.2, "DD-PBE0": 22.6}, {"member": "N_O(0) in bixbyite Y₂O₃", "HSE06": 12.2}, {"member": "N_O(0) in crystalline InGaZnO₄, with Ga and Zn ordered in rows", "note": "on site 3 of O's 4 kinds (2 Ga and 2 Zn at a mean 2.03 Å in the crystal)", "HSE06": 31.1, "DD-PBE0": 30.8}, {"member": "N_O(0) in hafnon, HfSiO₄", "HSE06": 21.5, "DD-PBE0": 21.8}, {"member": "N_O(0) in hexagonal La₂O₃", "note": "on site 1 of O's 2 kinds (6 La at a mean 2.73 Å in the crystal)", "HSE06": 12.4}, {"member": "N_O(0) in monoclinic HfO₂", "note": "on site 2 of O's 2 kinds (3 Hf at a mean 2.08 Å in the crystal); never the lowest charge", "HSE06": 16.2, "DD-PBE0": 15.6}, {"member": "N_O(0) in monoclinic ZrO₂", "note": "on site 2 of O's 2 kinds (3 Zr at a mean 2.09 Å in the crystal); a small coupling of Zr is rough; never the lowest charge", "HSE06": 15.6, "DD-PBE0": 14.6}, {"member": "N_O(0) in polar orthorhombic HfO₂", "note": "on site 1 of O's 2 kinds (3 Hf at a mean 2.10 Å in the crystal); its own record has a further note", "HSE06": 18.8, "DD-PBE0": 17.9}, {"member": "N_O(0) in quartz-type GeO₂", "HSE06": 26.0, "DD-PBE0": 28.4}, {"member": "N_O(0) in rock-salt MgO", "HSE06": 11.2, "DD-PBE0": 11.6}, {"member": "N_O(0) in rutile GeO₂", "HSE06": 34.3, "DD-PBE0": 34.0, "r²SCAN": 61.0, "PBEsol": 24.1}, {"member": "N_O(0) in rutile SnO₂", "HSE06": 31.2, "DD-PBE0": 30.8, "r²SCAN": 59.0, "PBEsol": 23.6}, {"member": "N_O(0) in wurtzite ZnO", "HSE06": 19.3, "DD-PBE0": 18.7, "r²SCAN": 39.9, "PBEsol": 13.8}, {"member": "N_O(0) in zircon, ZrSiO₄", "note": "a small coupling of Zr is rough", "HSE06": 21.6, "DD-PBE0": 21.6, "r²SCAN": 46.2}, {"member": "N_O(0) in α-Al₂O₃", "HSE06": 19.0, "DD-PBE0": 20.1, "PBEsol": 15.7}, {"member": "N_O(0) in α-quartz SiO₂", "HSE06": 23.2, "DD-PBE0": 26.7, "r²SCAN": 47.9, "PBEsol": 17.1}, {"member": "N_O(0) in β-Ga₂O₃", "note": "on site 3 of O's 3 kinds (3 Ga at a mean 1.87 Å in the crystal)", "HSE06": 33.7, "DD-PBE0": 34.0, "r²SCAN": 61.6, "PBEsol": 25.4}, {"member": "N_O(0) in θ-Al₂O₃", "note": "on site 3 of O's 3 kinds (3 Al at a mean 1.79 Å in the crystal)", "DD-PBE0": 25.9, "r²SCAN": 48.4, "PBEsol": 18.6}]}, {"quantity": "the net spin in the space that is nearer to the guest than to any other atom, in electrons", "methods_and_checks": ["These are calculated by DFT in VASP, in HSE06, a dielectric-dependent PBE0, r²SCAN and PBEsol, all at HSE06's static structure, with no spin–orbit coupling. Even in the hybrids, a small isotropic part can be off by tens of per cent or more for that reason, as each record's tests on radicals show. Each cell has one k-point. For the same spin density a coupling goes as 1/S. Against measured couplings, HSE06's median error in size was 7% for nuclei other than transition-metal guests' own, which passed our check, and 39% for those, which missed it: d³ and d⁵ ions were too small, and the d⁷ and d⁸ ions of Co, Ni and Cu too large."], "members": [{"member": "N_O(0) in Hf₀.₅Zr₀.₅O₂ in hafnia's polar orthorhombic form, with Hf and Zr in alternate (001) planes", "note": "on site 2 of O's 4 kinds (2 Hf and 1 Zr at a mean 2.11 Å in the crystal); a small coupling of Zr is rough; never the lowest charge", "HSE06": 0.841, "DD-PBE0": 0.832, "r²SCAN": 0.823, "PBEsol": 0.755}, {"member": "N_O(0) in anatase TiO₂", "note": "never the lowest charge", "HSE06": 0.84, "DD-PBE0": 0.813, "r²SCAN": 0.811, "PBEsol": 0.719}, {"member": "N_O(0) in bixbyite In₂O₃", "HSE06": 0.835, "DD-PBE0": 0.832, "r²SCAN": 0.809, "PBEsol": 0.725}, {"member": "N_O(0) in bixbyite Y₂O₃", "HSE06": 0.862, "DD-PBE0": 0.866, "r²SCAN": 0.841, "PBEsol": 0.776}, {"member": "N_O(0) in crystalline InGaZnO₄, with Ga and Zn ordered in rows", "note": "on site 3 of O's 4 kinds (2 Ga and 2 Zn at a mean 2.03 Å in the crystal)", "HSE06": 0.843, "DD-PBE0": 0.843, "r²SCAN": 0.815, "PBEsol": 0.73}, {"member": "N_O(0) in hafnon, HfSiO₄", "HSE06": 0.865, "DD-PBE0": 0.869, "r²SCAN": 0.847, "PBEsol": 0.784}, {"member": "N_O(0) in hexagonal La₂O₃", "note": "on site 1 of O's 2 kinds (6 La at a mean 2.73 Å in the crystal)", "HSE06": 0.899, "DD-PBE0": 0.896, "r²SCAN": 0.886, "PBEsol": 0.841}, {"member": "N_O(0) in monoclinic HfO₂", "note": "on site 2 of O's 2 kinds (3 Hf at a mean 2.08 Å in the crystal); never the lowest charge", "HSE06": 0.846, "DD-PBE0": 0.84, "r²SCAN": 0.824, "PBEsol": 0.753}, {"member": "N_O(0) in monoclinic ZrO₂", "note": "on site 2 of O's 2 kinds (3 Zr at a mean 2.09 Å in the crystal); a small coupling of Zr is rough; never the lowest charge", "HSE06": 0.851, "DD-PBE0": 0.841, "r²SCAN": 0.828, "PBEsol": 0.755}, {"member": "N_O(0) in polar orthorhombic HfO₂", "note": "on site 1 of O's 2 kinds (3 Hf at a mean 2.10 Å in the crystal); its own record has a further note", "HSE06": 0.841, "DD-PBE0": 0.833, "r²SCAN": 0.823, "PBEsol": 0.756}, {"member": "N_O(0) in quartz-type GeO₂", "HSE06": 0.924, "DD-PBE0": 0.934, "r²SCAN": 0.913, "PBEsol": 0.868}, {"member": "N_O(0) in rock-salt MgO", "HSE06": 0.787, "DD-PBE0": 0.803, "r²SCAN": 0.767, "PBEsol": 0.695}, {"member": "N_O(0) in rutile GeO₂", "HSE06": 0.9, "DD-PBE0": 0.9, "r²SCAN": 0.879, "PBEsol": 0.79}, {"member": "N_O(0) in rutile SnO₂", "HSE06": 0.939, "DD-PBE0": 0.938, "r²SCAN": 0.922, "PBEsol": 0.859}, {"member": "N_O(0) in wurtzite ZnO", "HSE06": 0.695, "DD-PBE0": 0.687, "r²SCAN": 0.602, "PBEsol": 0.473}, {"member": "N_O(0) in zircon, ZrSiO₄", "note": "a small coupling of Zr is rough", "HSE06": 0.869, "DD-PBE0": 0.87, "r²SCAN": 0.85, "PBEsol": 0.784}, {"member": "N_O(0) in α-Al₂O₃", "HSE06": 0.817, "DD-PBE0": 0.83, "r²SCAN": 0.803, "PBEsol": 0.742}, {"member": "N_O(0) in α-quartz SiO₂", "HSE06": 0.88, "DD-PBE0": 0.901, "r²SCAN": 0.866, "PBEsol": 0.814}, {"member": "N_O(0) in β-Ga₂O₃", "note": "on site 3 of O's 3 kinds (3 Ga at a mean 1.87 Å in the crystal)", "HSE06": 0.886, "DD-PBE0": 0.889, "r²SCAN": 0.869, "PBEsol": 0.799}, {"member": "N_O(0) in θ-Al₂O₃", "note": "on site 3 of O's 3 kinds (3 Al at a mean 1.79 Å in the crystal)", "HSE06": 0.853, "DD-PBE0": 0.866, "r²SCAN": 0.839, "PBEsol": 0.779}], "agreement": {"margin": 0.02, "all methods": {"on_each_member's_sign": {"agree": 20, "disagree": 0}, "on_each_pair's_order": {"agree": 122, "disagree": 1, "too_close_to_tell": 67}}, "DD-PBE0 against HSE06": {"on_each_member's_sign": {"agree": 20, "disagree": 0}, "on_each_pair's_order": {"agree": 130, "disagree": 0, "too_close_to_tell": 60}, "mean_difference": 0.0005, "mean_absolute_difference_as_percent_of_the_mean_size": 0.9, "mean_absolute_difference_in_changes_between_members_as_percent_of_their_mean_size": 22.7}, "r²SCAN against HSE06": {"on_each_member's_sign": {"agree": 20, "disagree": 0}, "on_each_pair's_order": {"agree": 132, "disagree": 0, "too_close_to_tell": 58}, "mean_difference": -0.0228, "mean_absolute_difference_as_percent_of_the_mean_size": 2.7, "mean_absolute_difference_in_changes_between_members_as_percent_of_their_mean_size": 23.3}, "PBEsol against HSE06": {"on_each_member's_sign": {"agree": 20, "disagree": 0}, "on_each_pair's_order": {"agree": 124, "disagree": 1, "too_close_to_tell": 65}, "mean_difference": -0.0938, "mean_absolute_difference_as_percent_of_the_mean_size": 11.0, "mean_absolute_difference_in_changes_between_members_as_percent_of_their_mean_size": 59.0}}}]}